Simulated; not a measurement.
{"capacitor": "A film of polar (Pca2₁) HfO₂ (001), 8 cation planes thick, at the polar bulk's lattice, between Ti-ended TiN(111) electrodes, polarised upwards, with one O moved from the film's outermost layer into the electrode at the top face", "model": "It's a periodic stack at 0 K, which starts as one domain with abrupt, coherent interfaces, though the search may move their outermost anions. One slab of the electrode joins the film's top to the next image's bottom, which shorts the capacitor. The cell's area is 78.5 Å², each plane has 6 of the film's cations, and the electrodes are strained onto it. Unless a change is named, the film starts stoichiometric, with each face ending in half of a plane of O, one for each outermost cation. Polarisation is counted from the cubic fluorite's, with every O kept between its two planes of cations.", "method": "Plane-wave PAW DFT in VASP 6.6.1 at 520 eV, with 2 irreducible k-points, Gaussian smearing of 0.15 eV and no spin. For each face the learned potential PET-MAD proposed structures, from a basin-hopping search of the registry and the outermost atoms' places, at one orientation of the electrode. Where it found several low ones, they were ranked by three DFT steps each, in a film of 6 cation planes whose middle was held as in the bulk. The whole stack's atoms and its third cell vector were then relaxed in r²SCAN+rVV10, with PET-MAD proposing the steps. Every other method is a single point on that structure. In that relaxed stack PET-MAD tried 18 anions to take, 24 places for the atom and 99 starts in which it takes the site of one of the electrode's own non-metal atoms, which goes to the face. After three DFT steps its best starts had 0.00 eV, 0.02 eV and 0.57 eV over the one that was relaxed in r²SCAN+rVV10, as a neutral cell. The defect repeats every 79 Å² (1.3×10¹⁴ cm⁻²), with its nearest image 5.2 Å away. A defect can trade electrons with the electrodes, and a charged one is then a sheet of charge, which can cost more than a dilute one would. No atom enters or leaves the cell. Where atoms took each other's sites, the defect is given where it ended. The emptied site is carried with the cation planes beside it. The bands' shifts are those of the electrostatic potential at the cations. A barrier is the distance from the Fermi level to the film's band edge, extrapolated to its outermost cations along the straight line of the electrostatic potential at its middle's atoms, whose slope is the field. In a polar (001) fluorite that line is fitted with a tail from each face, which falls to 31% a plane, so its field is the one that the middle would have without the faces' distortions. r²SCAN+rVV10's edges are those of a crystal that repeats the film's middle, on a Γ-centred mesh and without spin–orbit coupling. A layer's offset is null where it lacks a fifth or more of the bulk's anions. The outermost layer has the O on both sides of the outermost cations.", "known_errors": "Against measurements of which electrode takes more oxygen from Hf₀.₅Zr₀.₅O₂, three of four pairs are in the right order, which just misses our mark. TiN rightly comes before RuO₂, Mo and Pt, but W wrongly comes after Pt, by 0.3 eV (9%). Faces of nearly the same energy can have very different barriers, and the search can miss a lower one. Between HfO₂, Hf₀.₅Zr₀.₅O₂ and ZrO₂ on one electrode, beyond the usual shift between those films, 30% of the barriers differed by over 0.25 eV (14% of their mean), and the worst by 2.5 eV, which can reverse the change on switching. So such a difference may come from the face that was found, and not from the film or electrode.", "numerical_checks": "The relaxation took 6 DFT points, and left a largest force of 0.019 eV/Å. A single point with spin ended with moments of up to 0.28 µB, on Ti, and an energy 0.053 eV a cell lower.", "doubts": ["Some of these results are doubtful; see the notes after them."], "the_film's_bulk": {"lattice": "stress-free", "atoms_in_its_cell": 12, "that_cell's_r²SCAN+rVV10_edges_A": [5.221, 5.012, 5.035], "angles_deg": [90.0, 90.0, 90.0], "gaps_eV": {"r²SCAN+rVV10": 4.95, "PBEsol": 4.36, "LDA": 4.28, "RPBE": 4.54, "TASK": 5.82, "HSE06": 6.12}, "the_polar_phase's_r²SCAN+rVV10_polarisation_across_the_film_uC_per_cm2": 54.8, "its_PBEsol_optical_permittivity": 5.0}, "the_electrodes": {"crystal": "rock-salt TiN", "face": "Ti-ended TiN(111)", "r²SCAN+rVV10_bulk_a_b_c_A": [4.222, 4.222, 4.222], "principal_strains_to_fit_the_film_percent": [1.0, 0.7], "atomic_planes": 7, "atoms_in_its_first_plane": {"Ti": 10}}, "an_exchange_of_atoms": "The moved O has taken the site of one of the electrode's N, which ended 1.8 Å from the emptied site, at a height of 18.7 Å. So the energy is that of this exchange, which can be several eV under that of a vacancy and an interstitial.", "energy_to_make_it_eV": {"r²SCAN+rVV10": 0.11, "PBEsol": -0.03, "LDA": -0.19, "RPBE": 0.22, "the_methods_agree_in_sign": "no", "PBEsol_on_a_finer_k-mesh": -0.02, "r²SCAN+rVV10_with_spin": 0.12}, "without_the_defect": {"outcome": "It stays polar, with 101% of the bulk's polarisation across its middle.", "r²SCAN+rVV10_barriers_at_the_bottom_and_top_eV": {"for_electrons": [1.14, 1.26], "for_holes": [3.83, 3.71]}, "r²SCAN+rVV10_upward_field_MV_per_cm": 0.7}, "r²SCAN+rVV10_surroundings": {"the_emptied_site": {"height_above_the_bottom_cation_plane_A": 17.93, "its_nearest_atoms_before_A": "Hf 1.99; Hf 2.00; Ti 2.01; O 2.54; O 2.61; O 2.76; O 2.80", "and_after_A": "Hf 1.79; N 1.83; O 1.89; Hf 2.01; Ti 2.08; O 2.43; O 2.76; O 2.97"}, "the_moved_or_added_atom": {"height_above_the_bottom_cation_plane_A": 21.25, "its_nearest_atoms_A": "Ti 2.11; Ti 2.11; Ti 2.14; Ti 2.16; Ti 2.20; Ti 2.23; N 2.92; N 2.93", "Bader_charge_e": -1.47, "depth_past_the_electrode's_first_plane_of_metal_A": 1.19}, "electrons_that_the_electrode's_own_atoms_gain_at_the_bottom_and_top_by_Bader": [0.09, -0.2], "cation_planes_from_the_bottom": {"height_A": [0.0, 2.48, 5.01, 7.52, 10.04, 12.55, 15.08, 17.51], "cations'_offset_above_their_layer's_anions_A": [null, 0.27, 0.28, 0.28, 0.29, 0.28, 0.28, null], "that_offset_in_the_bulk_A": [0.29, 0.29, 0.29, 0.29, 0.29, 0.29, 0.29, 0.29], "states_at_the_Fermi_level_per_eV_and_cation": [0.22, 0.01, 0.0012, 0.00011, 0.00022, 0.0027, 0.027, 0.31], "cations'_mean_Bader_charge_e": [2.18, 2.65, 2.66, 2.66, 2.66, 2.65, 2.64, 1.92], "that_offset_without_the_defect_A": [null, 0.28, 0.29, 0.29, 0.29, 0.29, 0.29, null], "the_defect's_shift_of_the_bands_against_the_Fermi_level_eV": [-0.01, -0.04, -0.05, -0.06, -0.09, -0.12, -0.1, -0.12]}}, "r²SCAN+rVV10_structure": {"formula": "O96Hf48Ti40N30", "cell_A": [[5.221, 0.0, 0.0], [0.0, 15.035, 0.0], [0.645, -1.39, 29.964]], "only_these_atoms_are_printed": "those within 4.5 Å of the defect", "the_emptied_site_x_y_z_A": [4.23, 6.15, 17.93], "atoms_x_y_z_A": "Hf 2.53 7.90 15.13; Hf 5.12 5.05 15.16; O 1.17 6.53 15.93; O 3.77 6.41 16.12; O 3.99 8.86 16.35; O 3.87 3.89 16.38; O 1.29 9.07 16.41; O 1.27 3.95 16.45; Hf 5.16 2.42 17.25; Hf 2.42 5.42 17.45; Hf 5.20 7.59 17.51; Hf 2.81 10.01 17.66; N 0.65 5.81 18.65; O 3.16 4.19 18.89; Ti 4.17 5.75 19.97; Ti 1.55 7.27 19.99; Ti 1.41 4.37 20.06; Ti 4.01 8.75 20.10; Ti 4.01 2.79 20.10; Ti 1.43 10.28 20.13; N 4.90 10.28 21.17; N 2.34 5.78 21.18; N 4.91 4.26 21.19; N 2.29 8.80 21.23; O 4.98 7.27 21.25; Ti 3.19 4.29 22.38; Ti 3.22 10.27 22.41; Ti 3.08 7.28 22.42; Ti 0.59 5.73 22.42; Ti 0.61 8.85 22.45; N 4.06 5.79 23.61; N 1.44 4.28 23.61; N 1.45 7.30 23.63; N 4.05 8.78 23.65; N 1.44 10.28 23.66; Ti 4.96 7.29 24.85"}, "notes_on_the_results": {"doubts": ["Atoms near the defect ended up to 3.2 Å from their sites, so the energy includes their moving, and it may be spread over several sites."]}, "run_times": ["r²SCAN+rVV10 relaxation of the film's bulk crystal in VASP (12 atoms): 678 s on 32 vCPUs (AMD EPYC).", "r²SCAN+rVV10, PBEsol, LDA, RPBE, TASK band edges of the film's bulk crystal in VASP (12 atoms): 100 s on 32 vCPUs (AMD EPYC).", "HSE06 band edges of the film's bulk crystal in VASP (12 atoms): 1,671 s on 32 vCPUs (AMD EPYC).", "r²SCAN+rVV10 Berry phases and PBEsol optical permittivity of the film's bulk crystal in VASP (12 atoms): 1,045 s on 32 vCPUs (AMD EPYC).", "r²SCAN+rVV10 relaxation of an electrode's bulk crystal in VASP (8 atoms): 752 s on 16 vCPUs (AMD EPYC).", "search for an interface's structure with the learned potential PET-MAD, 2 runs (142 atoms): 451 to 807 s each on 32 vCPUs (AMD EPYC, Intel Xeon).", "first relaxation of a capacitor with the learned potential PET-MAD, 8 runs (178 to 214 atoms): 17 to 28 s each on 8 vCPUs (AMD EPYC).", "r²SCAN+rVV10 relaxation of a capacitor in VASP, with steps from PET-MAD, 13 runs (178 to 214 atoms): 2,480 to 13,438 s each on 32 vCPUs (AMD EPYC, Intel Xeon).", "search for a defect's site with the learned potential PET-MAD, 2 runs (214 atoms): 353 to 574 s each on 32 vCPUs (Intel Xeon).", "r²SCAN+rVV10 single point of a capacitor in VASP, with Bader charges by critic2, 2 runs (214 atoms): 4,014 to 5,623 s each on 32 vCPUs (AMD EPYC).", "PBEsol, LDA, RPBE single points of a capacitor in VASP, 2 runs (214 atoms): 3,937 to 8,331 s each on 32 vCPUs (AMD EPYC).", "PBEsol single point of a capacitor in VASP, 2 runs (214 atoms): 2,608 to 3,730 s each on 32 vCPUs (AMD EPYC, Intel Xeon).", "r²SCAN+rVV10 single point of a capacitor with spin in VASP, 2 runs (214 atoms): 7,418 to 7,717 s each on 32 vCPUs (AMD EPYC).", "TASK single point of a capacitor in VASP (214 atoms): 2,669 s on 32 vCPUs (AMD EPYC).", "r²SCAN+rVV10 band edges and Berry phase of a crystal that repeats the film's middle in VASP (12 atoms): 79 s on 32 vCPUs (AMD EPYC)."]}